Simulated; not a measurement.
{"material": "I4/mcm Hf₂Si(101) on P6₃/mmc MoS₂(0001)", "family": "metals on semiconductors and insulators", "design": {"substrate": "MoS2", "film": "Hf2Si", "fit": 1}, "method": "One abrupt interface between two stoichiometric slabs in vacuum, at 0 K, with the film strained to the substrate. Indices are on the axes of each space group's standard setting. Each crystal was relaxed beforehand in r²SCAN+rVV10 in VASP. The learned potential PET-MAD ranked its faces and endings, and with D3 chose the arrangement, and but for magnetic metals and some other magnets set the film's thinning and inner displacements and each slab's far face, which DFT holds as they are. r²SCAN+rVV10 in our DFT code (PAW, 480 eV, dipole correction) relaxed up to 6 Å on each side of the interface, and the same atoms of each slab alone, for up to three pairs of endings. The values are those of the pair with the highest work of separation less the cost of its two cuts, which is the potential's less what the bare slabs gain in DFT. Band edges are those of the unstrained bulk crystals in HSE06, plus any spin–orbit shift from r²SCAN in VASP, lined up by the atoms' potentials in each slab's middle, and followed to the interface along any field there.", "check_against_measurements": {"summary": "The barriers were compared with published measurements on 249 pairs, whatever face was measured and with a pair's two barriers related by its measured gap, and were 0.45 eV off for electrons and 0.53 for holes (root mean square), with the largest misses on wide gaps. Their differences between two substrates under one metal beat predicting none, though for electrons only narrowly without the gaps of over 5 eV, but those between two metals on one substrate didn't: they were 0.44 eV off against 0.38, though 70% of those measured at 0.2 eV or more had the right sign. The works were compared with those of 62 pairs, mostly from liquid drops on ceramics or glass and then raised by 28% (the median by which the solid metals' calculated surface energies exceed their liquids' measured surface tensions), and were 0.76 J/m² too high on average, most of all on nitrides, SiC and diamond, and their differences were worse than predicting none (1.04 against 0.54 J/m²). The dipole is unchecked. Where two metals' barriers were calculated to differ by 0.65 eV or more, the measured difference was typically a third of that, so a ranking of metals is the calculation's, and may not hold in real contacts. The 25 electron barriers that were calculated at 0.6 eV or less, with 1.5 eV or more for holes, were 0.5 eV too low on average. About a fifth of the library was added after this comparison: most of its magnets, ordered alloys and semimetals, every crystal of over 24 atoms, and those with Pr, Nd or a noble gas. Eleven electron barriers with those metals, seven of them Cr's, were then 0.77 eV off, or 0.43 without Cr on BN, which was 2.2 eV too low. Three more were stopped unfinished.", "properties": {"electron barrier": {"bar": "missed, with an error in a change of substrate of 0.63 eV, against a bar of 0.40 and 1.31 for predicting no change", "least_change_taken_as_resolved": "0.65 eV"}, "hole barrier": {"bar": "missed, with an error in a change of substrate of 0.80 eV, against a bar of 0.40 and 1.71 for predicting no change", "least_change_taken_as_resolved": "0.8 eV"}}, "failed": {"a barrier's change between two metals on one substrate": "an error of 0.44 eV, against a bar of 0.40 and 0.38 for predicting no change", "work of separation": "an error in a change of 1.04 J/m², against a bar of 0.45 and 0.54 for predicting no change"}}, "known_limit": "Against measurements of liquid metals on crystals with a gap, this method's works of separation did worse than predicting no change. They are those of ideal, clean faces, and can be many times the measured ones, above all on diamond, SiC and nitrides.", "warnings": ["Nothing tests how far the two crystals would react in time, or whether this interface could be grown. Other faces, endings or oxygen contents can give very different values."], "substrate": {"formula": "MoS2", "space_group": "P6_3/mmc", "lattice_lengths_A": [3.175, 3.175, 12.402], "face": "(0001)", "cells_in_the_ending": 1, "outer_planes_before_relaxing": "S, Mo at 1.6 Å", "on_the_relaxed_bare_face": "each element's outermost atom lies at a depth of 0.0 Å for S and 1.6 Å for Mo", "hse06_gap_eV": 1.45, "r2scan_rvv10_gap_without_spin_orbit_coupling_eV": 1.01, "spin_orbit_coupling_included": true, "bare_ionisation_energy_eV": 5.73, "bare_electron_affinity_eV": 4.29}, "film": {"formula": "Hf2Si", "space_group": "I4/mcm", "lattice_lengths_A": [6.538, 6.538, 5.157], "face": "(101)", "cells_in_the_ending": 1, "outer_planes_before_relaxing": "Hf, Si at 0.4 Å, Hf at 0.8 Å, Hf at 2.0 Å", "on_the_relaxed_bare_face": "each element's outermost atom lies at a depth of 0.0 Å for Hf and 0.2 Å for Si", "note": "The lattice lengths are the unstrained crystal's, and the bare levels the strained film's.", "bare_work_function_eV": 3.47}, "fit": "4 cells of Hf₂Si(101) on 12 of MoS₂(0001), with [010] along [11-20], in 104.7 Å² and 216 atoms; the film is strained by −0.9% and −2.9% in the plane and +1.2% along its normal", "values": {"electron_barrier_eV": 0.55, "hole_barrier_eV": 0.9, "work_of_separation_J_per_m2": 1.14, "shortest_distance_across_A": 2.48, "interface_dipole_eV": -1.37}, "standard_errors": {}, "definitions": {"electron_barrier_eV": "The substrate's conduction edge less the Fermi level.", "hole_barrier_eV": "The Fermi level less the substrate's valence edge.", "work_of_separation_J_per_m2": "The energy to part the interface into two relaxed slabs, with the film still strained.", "shortest_distance_across_A": "The shortest distance between an atom of the substrate and one of the film.", "interface_dipole_eV": "How far joining raises the film's levels against the substrate's, from where a common vacuum level puts them."}, "search": ["the learned potential PET-MAD, with D3's dispersion, relaxed 32 placings, and has a work of separation of 1.40 J/m² for this one", "MoS₂ ends, before relaxing and in one cell of its face, in S, Mo at 1.6 Å", "Hf₂Si ends, before relaxing and in one cell of its face, in Hf, Si at 0.4 Å, Hf at 0.8 Å, Hf at 2.0 Å"], "other_endings": [], "bonding": "shortest distance across 2.48 Å (Hf–S, the film's atom first); contacts within 1.17 times their covalent radii and 0.7 Å of both atoms' shortest: Hf–S 15.3 per nm² at 2.48–3.25 Å", "structure": {"cell_A": [[-6.35, 0.0, 0.0], [0.0, -16.497, 0.0], [0.0, 0.0, 48.0]], "symbols": "S Mo S S Mo S S Mo S S Mo S S Mo S S Mo S S Mo S S Mo S S Mo S S Mo S S Mo S S Mo S S Mo S S Mo S S Mo S S Mo S S Mo S S Mo S S Mo S S Mo S S Mo S S Mo S S Mo S S Mo S S Mo S S Mo S S Mo S S Mo S S Mo S S Mo S S Mo S S Mo S S Mo S S Mo S S Mo S S Mo S S Mo S S Mo S S Mo S S Mo S S Mo S S Mo S S Mo S S Mo S S Mo S S Mo S S Mo S S Mo S Hf Si Hf Hf Si Hf Hf Si Hf Hf Si Hf Hf Si Hf Hf Si Hf Hf Si Hf Hf Si Hf Hf Si Hf Hf Si Hf Hf Si Hf Hf Si Hf Hf Si Hf Hf Si Hf Hf Si Hf Hf Si Hf Hf Si Hf Hf Si Hf Hf Si Hf Hf Si Hf Hf Si Hf Hf Si Hf Hf Si Hf Hf Si Hf", "substrate_atoms": 144, "positions_from_the_learned_potential_A": [[-3.18, -12.83, 6.77], [-4.76, -11.91, 8.33], [-3.18, -12.83, 9.88], [-4.76, -11.91, 12.93], [-3.17, -12.83, 14.49], [-4.76, -11.91, 16.05], [-3.17, -12.83, 19.14], [-4.76, -11.91, 20.69], [-3.17, -12.83, 22.25], [-4.75, -11.93, 25.21], [-3.14, -12.82, 26.76], [-4.69, -11.84, 28.36], [-0.0, -12.83, 6.77], [-1.59, -11.91, 8.33], [-0.0, -12.83, 9.88], [-1.59, -11.91, 12.93], [0.0, -12.83, 14.49], [-1.59, -11.91, 16.05], [0.0, -12.83, 19.14], [-1.59, -11.91, 20.69], [0.0, -12.83, 22.25], [-1.55, -11.93, 25.21], [-6.33, -12.84, 26.81], [-1.62, -11.87, 28.45], [-1.59, -10.08, 6.77], [-3.18, -9.16, 8.33], [-1.59, -10.08, 9.88], [-3.17, -9.16, 12.93], [-1.59, -10.08, 14.49], [-3.17, -9.16, 16.05], [-1.59, -10.08, 19.14], [-3.17, -9.16, 20.69], [-1.59, -10.08, 22.25], [-3.16, -9.14, 25.2], [-1.57, -10.09, 26.74], [-3.17, -9.3, 28.36], [-3.18, -7.33, 6.77], [-4.76, -6.42, 8.33], [-3.18, -7.33, 9.88], [-4.76, -6.42, 12.93], [-3.17, -7.33, 14.49], [-4.76, -6.42, 16.05], [-3.17, -7.33, 19.14], [-4.76, -6.42, 20.69], [-3.17, -7.33, 22.25], [-4.74, -6.44, 25.26], [-3.17, -7.37, 26.83], [-4.82, -6.49, 28.46], [-4.76, -10.08, 6.77], [-0.0, -9.16, 8.33], [-4.76, -10.08, 9.88], [0.0, -9.16, 12.93], [-4.76, -10.08, 14.49], [0.0, -9.16, 16.05], [-4.76, -10.08, 19.14], [0.0, -9.16, 20.69], [-4.76, -10.08, 22.25], [-0.0, -9.15, 25.15], [-4.77, -10.07, 26.72], [-6.35, -9.18, 28.27], [-0.0, -7.33, 6.77], [-1.59, -6.42, 8.33], [-0.0, -7.33, 9.88], [-1.59, -6.42, 12.93], [0.0, -7.33, 14.49], [-1.59, -6.42, 16.05], [0.0, -7.33, 19.14], [-1.59, -6.42, 20.69], [0.0, -7.33, 22.25], [-1.62, -6.43, 25.24], [-0.02, -7.36, 26.76], [-1.54, -6.45, 28.46], [-1.59, -4.58, 6.77], [-3.18, -3.67, 8.33], [-1.59, -4.58, 9.88], [-3.17, -3.67, 12.93], [-1.59, -4.58, 14.49], [-3.17, -3.67, 16.05], [-1.59, -4.58, 19.14], [-3.17, -3.67, 20.69], [-1.59, -4.58, 22.25], [-3.19, -3.69, 25.2], [-1.7, -4.61, 26.81], [-3.18, -3.6, 28.44], [-3.18, -1.83, 6.77], [-4.76, -0.92, 8.33], [-3.18, -1.83, 9.88], [-4.76, -0.92, 12.93], [-3.17, -1.83, 14.49], [-4.76, -0.92, 16.05], [-3.17, -1.83, 19.14], [-4.76, -0.92, 20.69], [-3.17, -1.83, 22.25], [-4.76, -0.89, 25.17], [-3.19, -1.84, 26.74], [-4.72, -0.86, 28.33], [-4.76, -4.58, 6.77], [-0.0, -3.67, 8.33], [-4.76, -4.58, 9.88], [0.0, -3.67, 12.93], [-4.76, -4.58, 14.49], [0.0, -3.67, 16.05], [-4.76, -4.58, 19.14], [0.0, -3.67, 20.69], [-4.76, -4.58, 22.25], [-6.35, -3.69, 25.29], [-4.67, -4.62, 26.82], [-0.02, -3.63, 28.21], [-0.0, -1.83, 6.77], [-1.59, -0.92, 8.33], [-0.0, -1.83, 9.88], [-1.59, -0.92, 12.93], [0.0, -1.83, 14.49], [-1.59, -0.92, 16.05], [0.0, -1.83, 19.14], [-1.59, -0.92, 20.69], [0.0, -1.83, 22.25], [-1.58, -0.9, 25.17], [-6.33, -1.73, 26.74], [-1.63, -0.86, 28.28], [-1.59, -15.58, 6.77], [-3.18, -14.66, 8.33], [-1.59, -15.58, 9.88], [-3.17, -14.66, 12.93], [-1.59, -15.58, 14.49], [-3.17, -14.66, 16.05], [-1.59, -15.58, 19.14], [-3.17, -14.66, 20.69], [-1.59, -15.58, 22.25], [-3.15, -14.63, 25.18], [-1.53, -15.54, 26.72], [-3.14, -14.67, 28.26], [-4.76, -15.58, 6.77], [-0.0, -14.66, 8.33], [-4.76, -15.58, 9.88], [0.0, -14.66, 12.93], [-4.76, -15.58, 14.49], [0.0, -14.66, 16.05], [-4.76, -15.58, 19.14], [0.0, -14.66, 20.69], [-4.76, -15.58, 22.25], [-6.32, -14.61, 25.18], [-4.77, -15.56, 26.74], [-6.34, -14.68, 28.45], [-4.96, -10.81, 41.23], [-3.92, -5.08, 41.1], [-4.96, -7.54, 40.53], [-2.96, -9.19, 39.34], [-3.95, -11.72, 38.89], [-2.97, -6.01, 38.58], [-4.95, -7.6, 37.25], [-3.97, -10.14, 36.89], [-1.77, -8.55, 36.5], [-2.98, -6.04, 35.22], [-3.95, -8.57, 34.81], [-2.98, -11.08, 34.44], [-1.76, -8.55, 33.09], [-3.96, -6.96, 32.75], [-4.93, -9.51, 32.36], [-2.92, -11.11, 30.82], [-3.88, -5.32, 30.92], [-2.95, -7.72, 30.26], [-1.78, -14.93, 41.23], [-0.74, -9.2, 41.1], [-1.79, -11.66, 40.53], [-6.14, -13.31, 39.34], [-0.78, -15.84, 38.89], [-6.15, -10.14, 38.58], [-1.77, -11.72, 37.25], [-0.79, -14.26, 36.89], [-4.94, -12.67, 36.5], [-6.16, -10.15, 35.16], [-0.8, -12.68, 34.81], [-6.16, -15.2, 34.47], [-4.97, -12.66, 33.13], [-0.83, -11.09, 32.7], [-1.79, -13.64, 32.39], [-6.12, -15.25, 31.09], [-0.71, -9.51, 30.71], [-6.24, -12.18, 30.31], [-4.96, -2.56, 41.23], [-3.92, -13.33, 41.1], [-4.96, -15.78, 40.53], [-2.96, -0.94, 39.34], [-3.95, -3.47, 38.89], [-2.97, -14.26, 38.58], [-4.95, -15.85, 37.25], [-3.97, -1.89, 36.89], [-1.77, -0.3, 36.5], [-2.99, -14.27, 35.2], [-3.97, -0.3, 34.85], [-2.97, -2.83, 34.51], [-1.79, -0.29, 33.18], [-3.98, -15.21, 32.77], [-4.92, -1.28, 32.46], [-2.89, -2.89, 31.16], [-3.96, -13.66, 30.81], [-2.96, -16.16, 30.37], [-1.78, -6.68, 41.23], [-0.74, -0.96, 41.1], [-1.79, -3.41, 40.53], [-6.14, -5.07, 39.34], [-0.78, -7.59, 38.89], [-6.15, -1.89, 38.58], [-1.77, -3.48, 37.25], [-0.79, -6.01, 36.89], [-4.94, -4.42, 36.5], [-6.16, -1.9, 35.26], [-0.79, -4.44, 34.87], [-6.15, -6.98, 34.46], [-4.93, -4.43, 33.26], [-0.8, -2.82, 32.89], [-1.71, -5.39, 32.47], [-6.06, -6.94, 30.96], [-0.76, -1.27, 30.88], [-6.06, -3.75, 30.64]], "relaxed_positions_A": [[-3.18, -12.83, 6.77], [-4.76, -11.91, 8.33], [-3.18, -12.83, 9.88], [-4.76, -11.91, 12.93], [-3.17, -12.83, 14.49], [-4.76, -11.91, 16.05], [-3.17, -12.83, 19.14], [-4.76, -11.91, 20.69], [-3.17, -12.83, 22.25], [-4.76, -11.94, 25.32], [-3.19, -12.84, 26.88], [-4.68, -11.86, 28.54], [-0.0, -12.83, 6.77], [-1.59, -11.91, 8.33], [-0.0, -12.83, 9.88], [-1.59, -11.91, 12.93], [0.0, -12.83, 14.49], [-1.59, -11.91, 16.05], [0.0, -12.83, 19.14], [-1.59, -11.91, 20.69], [0.0, -12.83, 22.25], [-1.56, -11.97, 25.35], [-6.3, -12.86, 26.91], [-1.6, -11.92, 28.49], [-1.59, -10.08, 6.77], [-3.18, -9.16, 8.33], [-1.59, -10.08, 9.88], [-3.17, -9.16, 12.93], [-1.59, -10.08, 14.49], [-3.17, -9.16, 16.05], [-1.59, -10.08, 19.14], [-3.17, -9.16, 20.69], [-1.59, -10.08, 22.25], [-3.15, -9.15, 25.35], [-1.53, -10.11, 26.85], [-3.16, -9.29, 28.47], [-3.18, -7.33, 6.77], [-4.76, -6.42, 8.33], [-3.18, -7.33, 9.88], [-4.76, -6.42, 12.93], [-3.17, -7.33, 14.49], [-4.76, -6.42, 16.05], [-3.17, -7.33, 19.14], [-4.76, -6.42, 20.69], [-3.17, -7.33, 22.25], [-4.71, -6.47, 25.38], [-3.14, -7.35, 26.96], [-4.81, -6.51, 28.6], [-4.76, -10.08, 6.77], [-0.0, -9.16, 8.33], [-4.76, -10.08, 9.88], [0.0, -9.16, 12.93], [-4.76, -10.08, 14.49], [0.0, -9.16, 16.05], [-4.76, -10.08, 19.14], [0.0, -9.16, 20.69], [-4.76, -10.08, 22.25], [0.01, -9.17, 25.28], [-4.78, -10.1, 26.85], [-6.34, -9.2, 28.39], [-0.0, -7.33, 6.77], [-1.59, -6.42, 8.33], [-0.0, -7.33, 9.88], [-1.59, -6.42, 12.93], [0.0, -7.33, 14.49], [-1.59, -6.42, 16.05], [0.0, -7.33, 19.14], [-1.59, -6.42, 20.69], [0.0, -7.33, 22.25], [-1.59, -6.45, 25.39], [0.01, -7.39, 26.89], [-1.46, -6.43, 28.71], [-1.59, -4.58, 6.77], [-3.18, -3.67, 8.33], [-1.59, -4.58, 9.88], [-3.17, -3.67, 12.93], [-1.59, -4.58, 14.49], [-3.17, -3.67, 16.05], [-1.59, -4.58, 19.14], [-3.17, -3.67, 20.69], [-1.59, -4.58, 22.25], [-3.15, -3.71, 25.31], [-1.66, -4.63, 26.92], [-3.16, -3.59, 28.57], [-3.18, -1.83, 6.77], [-4.76, -0.92, 8.33], [-3.18, -1.83, 9.88], [-4.76, -0.92, 12.93], [-3.17, -1.83, 14.49], [-4.76, -0.92, 16.05], [-3.17, -1.83, 19.14], [-4.76, -0.92, 20.69], [-3.17, -1.83, 22.25], [-4.75, -0.93, 25.26], [-3.17, -1.84, 26.82], [-4.71, -0.9, 28.43], [-4.76, -4.58, 6.77], [-0.0, -3.67, 8.33], [-4.76, -4.58, 9.88], [0.0, -3.67, 12.93], [-4.76, -4.58, 14.49], [0.0, -3.67, 16.05], [-4.76, -4.58, 19.14], [0.0, -3.67, 20.69], [-4.76, -4.58, 22.25], [-6.33, -3.74, 25.38], [-4.64, -4.64, 26.91], [0.02, -3.66, 28.31], [-0.0, -1.83, 6.77], [-1.59, -0.92, 8.33], [-0.0, -1.83, 9.88], [-1.59, -0.92, 12.93], [0.0, -1.83, 14.49], [-1.59, -0.92, 16.05], [0.0, -1.83, 19.14], [-1.59, -0.92, 20.69], [0.0, -1.83, 22.25], [-1.57, -0.95, 25.24], [-6.33, -1.78, 26.83], [-1.61, -0.88, 28.35], [-1.59, -15.58, 6.77], [-3.18, -14.66, 8.33], [-1.59, -15.58, 9.88], [-3.17, -14.66, 12.93], [-1.59, -15.58, 14.49], [-3.17, -14.66, 16.05], [-1.59, -15.58, 19.14], [-3.17, -14.66, 20.69], [-1.59, -15.58, 22.25], [-3.16, -14.65, 25.28], [-1.54, -15.6, 26.78], [-3.13, -14.73, 28.37], [-4.76, -15.58, 6.77], [-0.0, -14.66, 8.33], [-4.76, -15.58, 9.88], [0.0, -14.66, 12.93], [-4.76, -15.58, 14.49], [0.0, -14.66, 16.05], [-4.76, -15.58, 19.14], [0.0, -14.66, 20.69], [-4.76, -15.58, 22.25], [-6.31, -14.63, 25.29], [-4.75, -15.59, 26.83], [-6.36, -14.75, 28.52], [-4.98, -10.77, 41.41], [-3.94, -5.05, 41.28], [-4.98, -7.5, 40.71], [-2.98, -9.16, 39.52], [-3.97, -11.68, 39.07], [-2.99, -5.98, 38.76], [-4.97, -7.57, 37.43], [-3.99, -10.1, 37.07], [-1.79, -8.51, 36.68], [-2.98, -5.99, 35.37], [-3.98, -8.51, 34.99], [-3.0, -11.04, 34.62], [-1.81, -8.5, 33.27], [-4.01, -6.91, 32.92], [-4.96, -9.45, 32.58], [-2.96, -11.07, 31.18], [-3.94, -5.29, 31.11], [-3.0, -7.7, 30.41], [-1.8, -14.9, 41.41], [-0.76, -9.17, 41.28], [-1.81, -11.63, 40.71], [-6.16, -13.28, 39.52], [-0.8, -15.81, 39.07], [-6.17, -10.1, 38.76], [-1.79, -11.69, 37.43], [-0.81, -14.23, 37.07], [-4.96, -12.64, 36.68], [-6.17, -10.1, 35.34], [-0.81, -12.63, 35.0], [-6.17, -15.16, 34.65], [-5.0, -12.61, 33.31], [-0.84, -11.02, 32.92], [-1.79, -13.58, 32.59], [-6.14, -15.22, 31.25], [-0.75, -9.51, 30.95], [-6.31, -12.17, 30.51], [-4.98, -2.52, 41.41], [-3.94, -13.29, 41.28], [-4.98, -15.75, 40.71], [-2.98, -0.91, 39.52], [-3.97, -3.44, 39.07], [-2.99, -14.23, 38.76], [-4.97, -15.82, 37.43], [-3.99, -1.85, 37.07], [-1.79, -0.26, 36.68], [-2.99, -14.23, 35.38], [-3.99, -0.26, 35.02], [-2.99, -2.79, 34.68], [-1.81, -0.22, 33.35], [-4.02, -15.16, 32.96], [-4.93, -1.23, 32.62], [-2.91, -2.88, 31.26], [-3.98, -13.64, 31.02], [-3.01, -16.16, 30.56], [-1.8, -6.65, 41.41], [-0.76, -0.92, 41.28], [-1.81, -3.38, 40.71], [-6.16, -5.03, 39.52], [-0.8, -7.56, 39.07], [-6.17, -1.86, 38.76], [-1.79, -3.44, 37.43], [-0.81, -5.98, 37.07], [-4.96, -4.39, 36.68], [-6.16, -1.86, 35.41], [-0.81, -4.39, 35.04], [-6.17, -6.94, 34.64], [-4.96, -4.36, 33.42], [-0.83, -2.77, 33.05], [-1.74, -5.36, 32.63], [-6.09, -6.92, 31.03], [-0.76, -1.24, 31.05], [-6.16, -3.73, 30.78]], "largest_force_eV_per_A": 0.13}, "run_times": ["structure search with the learned potential PET-MAD and D3 (216 atoms): 245 s on 16 vCPUs (AMD EPYC).", "r²SCAN+rVV10 potentials and edges of a bulk crystal in our DFT code (6 atoms): 5 s on 16 vCPUs (Intel Xeon).", "HSE06 band edges of a bulk crystal in our DFT code (6 atoms): 6 s on 16 vCPUs (AMD EPYC).", "r²SCAN+rVV10 relaxation of a slab in our DFT code, 3 runs (72 to 216 atoms): 126 to 3,126 s each on 16 vCPUs (Intel Xeon).", "r²SCAN+rVV10 single point of a slab in our DFT code (216 atoms): 357 s on 60 vCPUs (Intel Xeon).", "r²SCAN+rVV10 single point of a slab in our DFT code, 2 runs (72 to 144 atoms): 160 to 285 s each on 16 vCPUs (Intel Xeon)."]}